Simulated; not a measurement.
{"material": "I4/mcm Mo₅Si₃(110) on Pbcn MgNb₂O₆(010)", "family": "metals on semiconductors and insulators", "design": {"substrate": "MgNb2O6", "film": "Mo5Si3", "fit": 1}, "method": "One abrupt interface between two stoichiometric slabs in vacuum, at 0 K, with the film strained to the substrate. Indices are on the axes of each space group's standard setting. Each crystal was relaxed beforehand in r²SCAN+rVV10 in VASP. The learned potential PET-MAD ranked its faces and endings, and with D3 chose the arrangement, and but for magnetic metals and some other magnets set the film's thinning and inner displacements and each slab's far face, which DFT holds as they are. r²SCAN+rVV10 in our DFT code (PAW, 480 eV, dipole correction) relaxed up to 6 Å on each side of the interface, and the same atoms of each slab alone, for up to three pairs of endings. The values are those of the pair with the highest work of separation less the cost of its two cuts, which is the potential's less what the bare slabs gain in DFT. Band edges are those of the unstrained bulk crystals in HSE06, plus any spin–orbit shift from r²SCAN in VASP, lined up by the atoms' potentials in each slab's middle, and followed to the interface along any field there.", "check_against_measurements": {"summary": "The barriers were compared with published measurements on 249 pairs, whatever face was measured and with a pair's two barriers related by its measured gap, and were 0.45 eV off for electrons and 0.53 for holes (root mean square), with the largest misses on wide gaps. Their differences between two substrates under one metal beat predicting none, though for electrons only narrowly without the gaps of over 5 eV, but those between two metals on one substrate didn't: they were 0.44 eV off against 0.38, though 70% of those measured at 0.2 eV or more had the right sign. The works were compared with those of 62 pairs, mostly from liquid drops on ceramics or glass and then raised by 28% (the median by which the solid metals' calculated surface energies exceed their liquids' measured surface tensions), and were 0.76 J/m² too high on average, most of all on nitrides, SiC and diamond, and their differences were worse than predicting none (1.04 against 0.54 J/m²). The dipole is unchecked. Where two metals' barriers were calculated to differ by 0.65 eV or more, the measured difference was typically a third of that, so a ranking of metals is the calculation's, and may not hold in real contacts. The 25 electron barriers that were calculated at 0.6 eV or less, with 1.5 eV or more for holes, were 0.5 eV too low on average. About a fifth of the library was added after this comparison: most of its magnets, ordered alloys and semimetals, every crystal of over 24 atoms, and those with Pr, Nd or a noble gas. Eleven electron barriers with those metals, seven of them Cr's, were then 0.77 eV off, or 0.43 without Cr on BN, which was 2.2 eV too low. Three more were stopped unfinished.", "properties": {"electron barrier": {"bar": "missed, with an error in a change of substrate of 0.63 eV, against a bar of 0.40 and 1.31 for predicting no change", "least_change_taken_as_resolved": "0.65 eV"}, "hole barrier": {"bar": "missed, with an error in a change of substrate of 0.80 eV, against a bar of 0.40 and 1.71 for predicting no change", "least_change_taken_as_resolved": "0.8 eV"}}, "failed": {"a barrier's change between two metals on one substrate": "an error of 0.44 eV, against a bar of 0.40 and 0.38 for predicting no change", "work of separation": "an error in a change of 1.04 J/m², against a bar of 0.45 and 0.54 for predicting no change"}}, "known_limit": "Against measurements of liquid metals on crystals with a gap, this method's works of separation did worse than predicting no change. They are those of ideal, clean faces, and can be many times the measured ones, above all on diamond, SiC and nitrides.", "warnings": ["Only those faces of MgNb₂O₆ that have small cells were tried, so it may have one of lower energy.", "Nothing tests how far the two crystals would react in time, or whether this interface could be grown. Other faces, endings or oxygen contents can give very different values."], "substrate": {"formula": "MgNb2O6", "space_group": "Pbcn", "lattice_lengths_A": [14.157, 5.684, 5.014], "face": "(010)", "cells_in_the_ending": 1, "outer_planes_before_relaxing": "O₆, MgNb₂ at 0.4 Å, MgNb₂ at 1.2 Å, O₆ at 1.6 Å", "on_the_relaxed_bare_face": "each element's outermost atom lies at a depth of 0.0 Å for O, 0.7 Å for Mg and 0.8 Å for Nb", "hse06_gap_eV": 5.18, "r2scan_rvv10_gap_without_spin_orbit_coupling_eV": 4.09, "spin_orbit_coupling_included": true, "bare_ionisation_energy_eV": 8.54, "bare_electron_affinity_eV": 3.35}, "film": {"formula": "Mo5Si3", "space_group": "I4/mcm", "lattice_lengths_A": [9.634, 9.634, 4.892], "face": "(110)", "cells_in_the_ending": 1, "outer_planes_before_relaxing": "Mo₂Si, Mo₂ at 1.0 Å, Mo₂Si₂ at 2.4 Å", "on_the_relaxed_bare_face": "each element's outermost atom lies at a depth of 0.0 Å for Si and 0.2 Å for Mo", "note": "The lattice lengths are the unstrained crystal's, and the bare levels the strained film's.", "bare_work_function_eV": 4.42}, "fit": "2 cells of Mo₅Si₃(110) on 1 of MgNb₂O₆(010), with [001] along [001], in 71.0 Å² and 190 atoms; the film is strained by +3.9% and +2.5% in the plane and −2.1% along its normal", "values": {"electron_barrier_eV": 0.92, "hole_barrier_eV": 4.26, "work_of_separation_J_per_m2": 1.77, "shortest_distance_across_A": 1.74, "interface_dipole_eV": 0.15}, "standard_errors": {}, "definitions": {"electron_barrier_eV": "The substrate's conduction edge less the Fermi level.", "hole_barrier_eV": "The Fermi level less the substrate's valence edge.", "work_of_separation_J_per_m2": "The energy to part the interface into two relaxed slabs, with the film still strained.", "shortest_distance_across_A": "The shortest distance between an atom of the substrate and one of the film.", "interface_dipole_eV": "How far joining raises the film's levels against the substrate's, from where a common vacuum level puts them."}, "search": ["the learned potential PET-MAD, with D3's dispersion, relaxed 32 placings of 3 pairs of endings, and has a work of separation of 1.77 J/m² for this one", "MgNb₂O₆ ends, before relaxing and in one cell of its face, in O₆, MgNb₂ at 0.4 Å, MgNb₂ at 1.2 Å, O₆ at 1.6 Å", "Mo₅Si₃ ends, before relaxing and in one cell of its face, in Mo₂Si, Mo₂ at 1.0 Å, Mo₂Si₂ at 2.4 Å"], "other_endings": ["in the same DFT with Mo₅Si₃ ending in Si, Mo₂Si at 1.0 Å, Mo₂ at 2.0 Å (the cut goes through a plane of Si₂, and leaves it partly filled, with Si), which ranks 0.51 J/m² behind: electron barrier 0.89 eV, hole barrier 4.29 eV, dipole +0.58 eV and work of separation 1.37 J/m², with a bare work function of 4.82 eV for Mo₅Si₃ and Si–O nearest across (its joined cell's furthest atom, of Si, moved 0.73 Å)", "in the same DFT with Mo₅Si₃ ending in Si₂, Mo₂Si at 1.0 Å, Mo₂ at 2.0 Å, which ranks 0.63 J/m² behind: electron barrier 1.15 eV, hole barrier 4.03 eV, dipole +0.44 eV and work of separation 1.16 J/m², with a bare work function of 4.94 eV for Mo₅Si₃ and Si–O nearest across (its joined cell's furthest atom, of O, moved 0.66 Å)"], "bonding": "shortest distance across 1.74 Å (Si–O, the film's atom first); contacts within 1.17 times their covalent radii and 0.7 Å of both atoms' shortest: Si–O 2.8 per nm² at 1.74 Å, Mo–O 5.6 per nm² at 2.04–2.19 Å, Mo–Nb 4.2 per nm² at 2.71–3.58 Å", "structure": {"cell_A": [[5.014, 0.0, 0.0], [0.0, 14.157, 0.0], [0.0, 0.0, 46.08]], "symbols": "O O O O O O Mg Nb Nb Nb Nb Mg O O O O O O O O O O O O Mg Nb Nb Nb Nb Mg O O O O O O O O O O O O Mg Nb Nb Nb Nb Mg O O O O O O O O O O O O Mg Nb Nb Nb Nb Mg O O O O O O O O O O O O Mg Nb Nb Nb Nb Mg O O O O O O O O O O O O Mg Nb Nb Nb Nb Mg O O O O O O O O O O O O Mg Nb Nb Nb Nb Mg O O O O O O Si Si Mo Mo Si Mo Mo Mo Mo Si Si Mo Mo Si Mo Mo Si Si Mo Mo Si Mo Mo Mo Mo Si Si Mo Mo Si Mo Mo Si Si Mo Mo Si Mo Mo Mo Mo Si Si Mo Mo Si Mo Mo Si Si Mo Mo Si Mo Mo Mo Mo Si Si Mo Mo Si Mo Mo", "substrate_atoms": 126, "positions_from_the_learned_potential_A": [[2.48, 12.82, 6.65], [0.02, 1.33, 6.64], [2.83, 8.29, 6.81], [4.68, 5.86, 6.81], [4.82, 10.65, 6.79], [2.7, 3.51, 6.78], [1.25, 7.08, 7.32], [1.22, 11.85, 7.46], [1.28, 2.31, 7.45], [3.79, 9.37, 7.87], [3.72, 4.78, 7.87], [3.76, 14.15, 7.89], [2.22, 10.54, 8.4], [0.28, 3.61, 8.4], [0.31, 13.08, 8.43], [2.19, 1.08, 8.42], [0.36, 8.43, 8.39], [2.14, 5.73, 8.4], [4.64, 5.75, 9.57], [2.88, 8.4, 9.57], [4.62, 1.17, 9.61], [2.89, 12.98, 9.61], [2.84, 3.6, 9.67], [4.68, 10.55, 9.67], [1.25, 14.16, 9.95], [1.21, 4.85, 10.08], [1.29, 9.31, 10.08], [3.76, 2.26, 10.77], [3.76, 11.9, 10.76], [3.76, 7.08, 10.88], [0.38, 3.47, 11.16], [2.13, 10.68, 11.16], [2.06, 5.97, 11.2], [0.44, 8.19, 11.2], [2.16, 1.33, 11.25], [0.35, 12.82, 11.25], [2.87, 12.81, 12.43], [4.65, 1.34, 12.43], [2.95, 8.2, 12.48], [4.57, 5.96, 12.48], [4.61, 10.7, 12.54], [2.91, 3.46, 12.54], [1.25, 7.08, 12.77], [1.24, 11.9, 12.88], [1.26, 2.26, 12.88], [3.75, 9.33, 13.63], [3.77, 4.82, 13.63], [3.76, 0.0, 13.74], [2.1, 10.53, 13.97], [0.4, 3.62, 13.97], [0.44, 13.04, 14.03], [2.07, 1.12, 14.03], [0.36, 8.42, 14.08], [2.15, 5.73, 14.08], [4.65, 5.73, 15.28], [2.87, 8.42, 15.28], [4.57, 1.12, 15.32], [2.95, 13.04, 15.32], [2.91, 3.62, 15.38], [4.61, 10.53, 15.38], [1.25, 0.0, 15.61], [1.26, 4.82, 15.72], [1.24, 9.33, 15.72], [3.77, 2.26, 16.47], [3.75, 11.9, 16.47], [3.76, 7.08, 16.58], [0.4, 3.46, 16.82], [2.1, 10.7, 16.82], [2.07, 5.96, 16.87], [0.44, 8.2, 16.87], [2.15, 1.34, 16.92], [0.36, 12.81, 16.92], [2.87, 12.81, 18.12], [4.65, 1.34, 18.12], [2.95, 8.2, 18.16], [4.57, 5.96, 18.16], [4.61, 10.7, 18.22], [2.91, 3.46, 18.22], [1.25, 7.08, 18.46], [1.24, 11.9, 18.57], [1.26, 2.26, 18.57], [3.75, 9.33, 19.31], [3.77, 4.82, 19.31], [3.76, 0.0, 19.42], [2.1, 10.53, 19.66], [0.4, 3.62, 19.66], [0.44, 13.04, 19.72], [2.07, 1.12, 19.72], [0.36, 8.42, 19.76], [2.15, 5.73, 19.76], [4.64, 5.74, 21.0], [2.86, 8.41, 20.98], [4.59, 1.14, 20.97], [2.95, 13.04, 21.01], [2.91, 3.63, 21.07], [4.63, 10.54, 21.07], [1.26, 14.15, 21.27], [1.26, 4.85, 21.36], [1.25, 9.31, 21.4], [3.81, 2.28, 22.09], [3.76, 11.89, 22.12], [3.75, 7.05, 22.26], [0.43, 3.46, 22.54], [2.12, 10.69, 22.56], [2.07, 5.92, 22.56], [0.39, 8.21, 22.57], [2.2, 1.34, 22.61], [0.33, 12.86, 22.67], [2.84, 12.8, 23.79], [4.7, 1.35, 23.7], [2.87, 8.12, 23.79], [4.62, 5.92, 24.0], [4.66, 10.75, 23.9], [2.86, 3.51, 24.01], [1.24, 7.05, 24.09], [1.24, 11.9, 24.28], [1.27, 2.32, 24.18], [3.74, 9.32, 24.8], [3.74, 4.84, 25.14], [3.8, 14.15, 24.75], [2.21, 10.59, 25.4], [0.27, 3.44, 25.42], [0.38, 13.02, 25.51], [2.23, 1.14, 25.36], [0.3, 8.33, 25.44], [2.2, 5.91, 25.5], [1.22, 11.78, 39.42], [3.73, 11.78, 39.44], [2.48, 13.93, 38.47], [2.48, 2.55, 38.47], [4.99, 1.16, 38.46], [4.99, 3.59, 37.5], [4.98, 12.89, 37.5], [3.73, 1.16, 36.14], [1.22, 1.16, 36.14], [2.47, 12.94, 36.16], [2.48, 3.53, 36.15], [4.99, 12.83, 34.83], [4.99, 3.64, 34.83], [4.99, 1.16, 33.91], [2.48, 2.58, 33.8], [2.48, 13.89, 33.81], [3.73, 11.77, 32.82], [1.22, 11.77, 32.82], [5.0, 13.88, 31.84], [5.0, 2.59, 31.85], [2.44, 1.16, 31.77], [2.49, 3.63, 30.79], [2.5, 12.85, 30.78], [1.28, 1.16, 29.48], [3.76, 1.17, 29.58], [0.03, 12.93, 29.5], [0.04, 3.55, 29.51], [2.61, 12.94, 28.25], [2.59, 3.52, 28.22], [2.64, 1.14, 27.1], [4.97, 2.52, 27.28], [0.02, 14.04, 27.32], [3.73, 4.7, 39.42], [1.22, 4.7, 39.44], [4.99, 6.86, 38.47], [4.98, 9.63, 38.47], [2.48, 8.24, 38.46], [2.48, 10.66, 37.5], [2.47, 5.81, 37.5], [1.22, 8.23, 36.14], [3.73, 8.24, 36.14], [4.98, 5.86, 36.16], [4.99, 10.61, 36.15], [2.48, 5.75, 34.83], [2.48, 10.72, 34.83], [2.48, 8.24, 33.91], [4.99, 9.66, 33.8], [4.98, 6.81, 33.81], [1.22, 4.7, 32.82], [3.73, 4.7, 32.82], [2.46, 6.8, 31.84], [2.46, 9.67, 31.84], [0.02, 8.23, 31.76], [4.97, 10.69, 30.79], [4.96, 5.77, 30.79], [3.7, 8.23, 29.57], [1.17, 8.22, 29.45], [2.39, 5.84, 29.49], [2.42, 10.6, 29.48], [4.82, 5.83, 28.16], [4.88, 10.61, 28.25], [4.84, 8.22, 27.12], [2.52, 9.56, 27.23], [2.51, 6.89, 27.25]], "relaxed_positions_A": [[2.48, 12.82, 6.65], [0.02, 1.33, 6.64], [2.83, 8.29, 6.81], [4.68, 5.86, 6.81], [4.82, 10.65, 6.79], [2.7, 3.51, 6.78], [1.25, 7.08, 7.32], [1.22, 11.85, 7.46], [1.28, 2.31, 7.45], [3.79, 9.37, 7.87], [3.72, 4.78, 7.87], [3.76, 14.15, 7.89], [2.22, 10.54, 8.4], [0.28, 3.61, 8.4], [0.31, 13.08, 8.43], [2.19, 1.08, 8.42], [0.36, 8.43, 8.39], [2.14, 5.73, 8.4], [4.64, 5.75, 9.57], [2.88, 8.4, 9.57], [4.62, 1.17, 9.61], [2.89, 12.98, 9.61], [2.84, 3.6, 9.67], [4.68, 10.55, 9.67], [1.25, 14.16, 9.95], [1.21, 4.85, 10.08], [1.29, 9.31, 10.08], [3.76, 2.26, 10.77], [3.76, 11.9, 10.76], [3.76, 7.08, 10.88], [0.38, 3.47, 11.16], [2.13, 10.68, 11.16], [2.06, 5.97, 11.2], [0.44, 8.19, 11.2], [2.16, 1.33, 11.25], [0.35, 12.82, 11.25], [2.87, 12.81, 12.43], [4.65, 1.34, 12.43], [2.95, 8.2, 12.48], [4.57, 5.96, 12.48], [4.61, 10.7, 12.54], [2.91, 3.46, 12.54], [1.25, 7.08, 12.77], [1.24, 11.9, 12.88], [1.26, 2.26, 12.88], [3.75, 9.33, 13.63], [3.77, 4.82, 13.63], [3.76, 0.0, 13.74], [2.1, 10.53, 13.97], [0.4, 3.62, 13.97], [0.44, 13.04, 14.03], [2.07, 1.12, 14.03], [0.36, 8.42, 14.08], [2.15, 5.73, 14.08], [4.65, 5.73, 15.28], [2.87, 8.42, 15.28], [4.57, 1.12, 15.32], [2.95, 13.04, 15.32], [2.91, 3.62, 15.38], [4.61, 10.53, 15.38], [1.25, 0.0, 15.61], [1.26, 4.82, 15.72], [1.24, 9.33, 15.72], [3.77, 2.26, 16.47], [3.75, 11.9, 16.47], [3.76, 7.08, 16.58], [0.4, 3.46, 16.82], [2.1, 10.7, 16.82], [2.07, 5.96, 16.87], [0.44, 8.2, 16.87], [2.15, 1.34, 16.92], [0.36, 12.81, 16.92], [2.87, 12.81, 18.12], [4.65, 1.34, 18.12], [2.95, 8.2, 18.16], [4.57, 5.96, 18.16], [4.61, 10.7, 18.22], [2.91, 3.46, 18.22], [1.25, 7.08, 18.46], [1.24, 11.9, 18.57], [1.26, 2.26, 18.57], [3.75, 9.33, 19.31], [3.77, 4.82, 19.31], [3.76, 0.0, 19.42], [2.1, 10.53, 19.66], [0.4, 3.62, 19.66], [0.44, 13.04, 19.72], [2.07, 1.12, 19.72], [0.36, 8.42, 19.76], [2.15, 5.73, 19.76], [4.64, 5.71, 20.97], [2.85, 8.4, 20.94], [4.57, 1.14, 20.99], [2.93, 13.04, 20.98], [2.9, 3.61, 21.07], [4.63, 10.53, 21.05], [1.26, 14.19, 21.33], [1.24, 4.77, 21.41], [1.25, 9.3, 21.42], [3.78, 2.25, 22.16], [3.77, 11.9, 22.11], [3.72, 7.02, 22.26], [0.4, 3.47, 22.56], [2.12, 10.68, 22.52], [2.04, 5.91, 22.56], [0.34, 8.21, 22.55], [2.22, 1.32, 22.68], [0.32, 12.87, 22.65], [2.85, 12.76, 23.74], [4.76, 1.35, 23.73], [2.79, 8.16, 23.72], [4.54, 5.94, 23.93], [4.65, 10.78, 23.87], [2.83, 3.48, 24.03], [1.2, 7.03, 24.08], [1.25, 11.86, 24.29], [1.26, 2.27, 24.42], [3.72, 9.31, 24.75], [3.67, 4.85, 25.08], [3.93, 14.05, 24.67], [2.18, 10.56, 25.37], [0.27, 3.66, 25.36], [0.5, 13.04, 25.49], [2.46, 1.0, 25.33], [0.24, 8.31, 25.34], [2.2, 5.98, 25.5], [1.42, 11.88, 39.4], [3.93, 11.89, 39.41], [2.68, 14.04, 38.44], [2.68, 2.66, 38.44], [5.19, 1.26, 38.43], [5.19, 3.69, 37.48], [5.18, 13.0, 37.48], [3.93, 1.26, 36.11], [1.43, 1.27, 36.11], [2.68, 13.05, 36.13], [2.69, 3.64, 36.13], [5.19, 12.94, 34.8], [5.19, 3.75, 34.81], [5.19, 1.26, 33.88], [2.68, 2.69, 33.78], [2.68, 14.0, 33.78], [3.94, 11.88, 32.79], [1.43, 11.88, 32.8], [5.21, 13.97, 31.76], [5.21, 2.72, 31.8], [2.69, 1.26, 31.73], [2.69, 3.72, 30.76], [2.71, 12.94, 30.73], [1.47, 1.27, 29.47], [3.97, 1.26, 29.51], [0.24, 13.04, 29.37], [0.2, 3.62, 29.45], [2.78, 13.04, 28.27], [2.72, 3.72, 28.22], [2.8, 1.32, 27.01], [5.24, 2.64, 27.17], [0.24, 14.33, 27.24], [3.93, 4.81, 39.4], [1.43, 4.81, 39.41], [5.19, 6.96, 38.44], [5.19, 9.73, 38.44], [2.68, 8.34, 38.43], [2.69, 10.77, 37.48], [2.68, 5.92, 37.48], [1.43, 8.34, 36.11], [3.93, 8.34, 36.11], [5.18, 5.97, 36.13], [5.19, 10.72, 36.13], [2.68, 5.86, 34.8], [2.68, 10.83, 34.81], [2.68, 8.34, 33.88], [5.19, 9.77, 33.78], [5.19, 6.92, 33.78], [1.43, 4.8, 32.79], [3.94, 4.8, 32.8], [2.65, 6.89, 31.8], [2.67, 9.8, 31.78], [0.18, 8.34, 31.74], [5.18, 10.82, 30.74], [5.17, 5.86, 30.76], [3.92, 8.33, 29.55], [1.4, 8.31, 29.48], [2.64, 5.96, 29.47], [2.63, 10.7, 29.4], [5.09, 5.88, 28.21], [5.12, 10.67, 28.28], [5.07, 8.26, 27.07], [2.64, 9.5, 27.22], [2.61, 6.99, 27.23]], "largest_force_eV_per_A": 0.075}, "run_times": ["structure search with the learned potential PET-MAD and D3 (190 atoms): 660 s on 16 vCPUs (AMD EPYC).", "r²SCAN+rVV10 potentials and edges of a bulk crystal in our DFT code (36 atoms): 7 s on 16 vCPUs (AMD EPYC).", "HSE06 band edges of a bulk crystal in our DFT code (36 atoms): 15 s on 60 vCPUs (AMD EPYC).", "r²SCAN+rVV10 relaxation of a slab in our DFT code, 7 runs (64 to 190 atoms): 56 to 2,173 s each on 16 vCPUs (AMD EPYC, Intel Xeon).", "r²SCAN+rVV10 single point of a slab in our DFT code, 7 runs (64 to 190 atoms): 21 to 359 s each on 16 vCPUs (AMD EPYC, Intel Xeon)."]}